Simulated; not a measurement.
{"formula": "Ra2AgScO4", "space_group": "P4/mmm", "property": "orbital make-up of the electronic states", "method": {"name": "r²SCAN, with Löwdin's projections of the states", "program": "our DFT code", "known_error": "In our tests on 61 crystals, our DFT code and VASP agreed within 0.05 eV on a centre and 1 point on a share nine times in ten, but another choice of orbitals often changes a share by 10 to 60% of itself, and typically moves a centre by 0.1 eV, or by 0.3 for an early metal's d and 0.7 for a metal's p."}, "notes": ["Our DFT code projects the states on free atoms' orbitals, made orthogonal by Löwdin's method, and our own script averages over energy, so counts and shares are approximate.", "A shell's centre is the mean energy of the middle 80% of its filled states, over all its element's atoms, and its marks are the means around their 10% and 90% points. Its count includes its share of the bonds, so a formally empty shell has one too.", "What a shell has below the lowest energy that is counted, as in the 2s bands of N, O and F, is left out, so its count can be short.", "Energies are from the valence-band top, and states are counted down to −12 eV. A shell may have gaps between its marks, so its centre is a mean and needn't be a level. Weight in a distant band can pull a mark far out, and the centre too.", "The shares of the highest filled and the lowest empty state are means over any states that are degenerate with them. Those within 0.3 eV can differ, since a flatter band nearby can outweigh that state.", "The rest of the states lies in shells that aren't named, such as most elements' outer s, or in no orbital, as between the atoms. Most metals' empty p shells aren't projected on, so their neighbours' counts and shares take in part of that weight.", "The empty d shell of Ra is projected on for the shares, and not for the counts.", "The d shells of Ra and Sc are wide enough to take in part of the neighbours' states, so their weight in the filled states can be too high.", "The values leave out spin–orbit coupling.", "The remaining notes are on the crystal's structure and ground state.", "Nearly all the compounds of Ra from which the hull is built are copies of like elements' compounds, so a missing competing phase is likelier than usual.", "r²SCAN puts Cu's and Ag's filled d levels too high, so such a compound's gap is typically 0.8 to 1.5 eV too narrow, and can close."], "values": {"filled_shells": {"Ag 4d": {"electrons_per_atom": 9.6, "centre_eV": -3.64, "lower_mark_eV": -4.6, "upper_mark_eV": -1.7}, "Sc 3d": {"electrons_per_atom": 1.3, "centre_eV": -2.21, "lower_mark_eV": -5.0, "upper_mark_eV": -1.2}, "O 2p": {"electrons_per_atom": 5.2, "centre_eV": -1.63, "lower_mark_eV": -3.7, "upper_mark_eV": -0.4}}, "shares_within_0.3_eV_of_the_valence_band_top_percent": {"O 2p": 84, "Ag 4d": 10, "Ra 6d": 2, "Sc 3d": 1, "the rest": 4}, "shares_within_0.3_eV_of_the_conduction_band_bottom_percent": {"Ra 6d": 40, "O 2p": 14, "Ag 4d": 5, "Sc 3d": 3, "the rest": 38}, "shares_of_the_highest_filled_state_percent": {"O 2p": 90, "Ag 4d": 7, "the rest": 3}, "shares_of_the_lowest_empty_state_percent": {"Ra 6d": 43, "O 2p": 17, "the rest": 39}}, "structure": {"cell": {"a": 4.19, "c": 8.426}, "sites": [["Ag", "1a", 0, 0, 0], ["Ra", "2h", 0.5, 0.5, 0.2725], ["Sc", "1b", 0, 0, 0.5], ["O", "2e", 0, 0.5, 0.5], ["O", "2g", 0, 0, 0.2397]], "relaxed_in": "r²SCAN", "starting_structure": "a guess, made by putting other elements into another crystal's structure, with its cell estimated from like compounds, by learned potentials and a fit to DFT's volumes"}, "ground_state": {"method": "r²SCAN", "program": "our DFT code", "energy_above_hull_meV_per_atom": 0, "magnetic_order": "none"}, "run_times": {"this_property": ["Our DFT code, r²SCAN single point with density of states, 2 runs (8 atoms, 108 k-points, 1,183-point k-mesh for the density of states): 10 to 14 s each on 16 vCPUs (Intel Xeon).", "Of these, the runs added for the analysis of the shells (methods run: r²SCAN) used 3.7 vCPU-minutes.", "Of these, the runs added for the analysis of the band edges (methods run: r²SCAN) used 2.7 vCPU-minutes.", "A calculation may also rest on runs that weren't added for it."]}}